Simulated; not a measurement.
{"material": "F-43m SiC(100) on I4/mcm SrS₂(001)", "family": "junctions of semiconductors and insulators", "design": {"substrate": "SrS2", "film": "SiC", "fit": 1}, "method": "One abrupt interface between two stoichiometric slabs in vacuum, at 0 K, with the film strained to the substrate. Indices are on the axes of each space group's standard setting. Each crystal was relaxed beforehand in r²SCAN+rVV10 in VASP. The learned potential PET-MAD ranked its faces and endings, and with D3 chose the arrangement, and but for magnetic metals and some other magnets set the film's thinning and inner displacements and each slab's far face, which DFT holds as they are. r²SCAN+rVV10 in our DFT code (PAW, 480 eV, dipole correction) relaxed up to 6 Å on each side of the interface, and the same atoms of each slab alone, for up to three pairs of endings. The values are those of the pair with the highest work of separation less the cost of its two cuts, which is the potential's less what the bare slabs gain in DFT. Band edges are those of the unstrained bulk crystals in HSE06, plus any spin–orbit shift from r²SCAN in VASP, lined up by the atoms' potentials in each slab's middle, and followed to the interface along any field there.", "check_against_measurements": {"summary": "The valence offsets were compared with published measurements on 103 pairs, whatever face was measured, and the conduction offsets on 40, many of them derived from measured gaps. They were 0.91 and 0.93 eV off (root mean square). Half of the valence offsets were within 0.38 eV, but 19 missed by over 1 eV, and the worst by 3.9 eV. Sorted afterwards, those with a face that is said to be made neutral by a partly filled plane, or with a warning of a field, did no better than predicting no change, and those with a gap of over 6 eV were about 1.2 eV off. The work and the dipole are unchecked. About a fifth of the library was added after this comparison: most of its magnets, ordered alloys and semimetals, every crystal of over 24 atoms, and those with Pr, Nd or a noble gas.", "properties": {"valence offset": {"bar": "missed, with a mean error in a change of 0.92 eV, against a bar of 0.35 and 1.76 for predicting no change", "least_change_taken_as_resolved": "0.95 eV"}, "conduction offset": {"bar": "missed, with a mean error in a change of 0.70 eV, against a bar of 0.35 and 1.42 for predicting no change", "least_change_taken_as_resolved": "0.95 eV"}}}, "known_limit": "Our DFT code often warns that a k-mesh, which is shifted off Γ, lacks the crystal's symmetry. For 107 bulk crystals with that warning, the HSE06 gaps were within 0.1 eV of VASP's. Its effect on the slabs is untested.", "warnings": ["Nothing tests how far the two crystals would react in time, or whether this interface could be grown. Other faces, endings or oxygen contents can give very different values."], "caution": "Some of these results are doubtful; see the notes after them.", "substrate": {"formula": "SrS2", "space_group": "I4/mcm", "lattice_lengths_A": [6.103, 6.103, 7.635], "face": "(001)", "cells_in_the_ending": 1, "outer_planes_before_relaxing": "S₂, Sr₂ at 1.9 Å (the cut goes through a plane of S₄, and leaves it partly filled, with S₂)", "on_the_relaxed_bare_face": "each element's outermost atom lies at a depth of 0.0 Å for S and 1.6 Å for Sr", "hse06_gap_eV": 2.38, "r2scan_rvv10_gap_without_spin_orbit_coupling_eV": 1.68, "spin_orbit_coupling_included": true, "bare_ionisation_energy_eV": 6.42, "bare_electron_affinity_eV": 4.05}, "film": {"formula": "SiC", "space_group": "F-43m", "lattice_lengths_A": [4.35, 4.35, 4.35], "face": "(100)", "cells_in_the_ending": 2, "outer_planes_before_relaxing": "C, Si₂ at 1.1 Å, C₂ at 2.2 Å", "on_the_relaxed_bare_face": "each element's outermost atom lies at a depth of 0.0 Å for C and 1.0 Å for Si", "note": "The lattice lengths are the unstrained crystal's, and the bare levels the strained film's.", "hse06_gap_eV": 2.22, "r2scan_rvv10_gap_without_spin_orbit_coupling_eV": 1.68, "spin_orbit_coupling_included": false, "bare_ionisation_energy_eV": 8.15, "bare_electron_affinity_eV": 5.93}, "fit": "4 cells of SiC(100) on 1 of SrS₂(001), with [01-1] along [010], in 37.2 Å² and 102 atoms; the film is strained by −0.8% and −0.8% in the plane and +0.6% along its normal", "values": {"valence_offset_eV": -0.85, "conduction_offset_eV": -1.0, "work_of_separation_J_per_m2": 3.68, "shortest_distance_across_A": 1.86, "interface_dipole_eV": 0.88, "alignment": "staggered (type II), with the lower conduction edge in SiC and the higher valence edge in SrS₂"}, "standard_errors": {}, "definitions": {"valence_offset_eV": "The film's valence edge less the substrate's.", "conduction_offset_eV": "The film's conduction edge less the substrate's.", "work_of_separation_J_per_m2": "The energy to part the interface into two relaxed slabs, with the film still strained.", "shortest_distance_across_A": "The shortest distance between an atom of the substrate and one of the film.", "interface_dipole_eV": "How far joining raises the film's levels against the substrate's, from where a common vacuum level puts them."}, "search": ["the learned potential PET-MAD, with D3's dispersion, relaxed 32 placings of 2 pairs of endings, and has a work of separation of 3.79 J/m² for this one", "SrS₂ ends, before relaxing and in one cell of its face, in S₂, Sr₂ at 1.9 Å (the cut goes through a plane of S₄, and leaves it partly filled, with S₂)", "SiC(100) is made neutral by a partly filled outer plane, and ends, before relaxing and in 2 cells of its face, in C, Si₂ at 1.1 Å, C₂ at 2.2 Å"], "other_endings": ["in the same DFT with SiC ending in Si, C₂ at 1.1 Å, Si₂ at 2.2 Å, which ranks 0.73 J/m² behind: valence offset −0.48 eV, conduction offset −0.64 eV, dipole −0.49 eV and work of separation 2.50 J/m², with a bare ionisation energy of 6.42 eV for SiC and Si–S nearest across (its joined cell's furthest atom, of S, moved 3.35 Å; less sure, for next to no gap in the joined cell, a rearranged joined cell and the start of a reaction or of mixing)"], "bonding": "shortest distance across 1.86 Å (C–S, the film's atom first); contacts within 1.17 times their covalent radii and 0.7 Å of both atoms' shortest: C–S 2.7 per nm² at 1.86 Å, Si–S 10.7 per nm² at 2.14–2.34 Å, C–Sr 5.4 per nm² at 2.58–3.16 Å", "structure": {"cell_A": [[6.103, 0.0, 0.0], [0.0, 6.103, 0.0], [0.0, 0.0, 51.84]], "symbols": "S S Sr Sr S S S S Sr Sr S S S S Sr Sr S S S S Sr Sr S S S S Sr Sr S S C Si Si C C Si Si C C Si Si C C Si Si C C Si Si C C Si Si C C Si Si C C Si Si C C Si Si C C Si Si C C Si Si C C Si Si C C Si Si C C Si Si C C Si Si C C Si Si C C Si Si C C Si Si C", "substrate_atoms": 30, "positions_from_the_learned_potential_A": [[2.32, 0.74, 6.54], [3.79, 5.36, 6.54], [0.0, 6.1, 8.15], [3.06, 3.05, 8.16], [5.36, 3.8, 10.02], [0.74, 2.31, 10.01], [2.3, 5.36, 10.11], [3.8, 0.74, 10.11], [3.05, 3.05, 11.98], [0.0, 0.0, 11.98], [2.31, 0.74, 13.89], [3.79, 5.36, 13.89], [5.36, 2.31, 13.89], [0.74, 3.79, 13.89], [0.0, 0.0, 15.8], [3.05, 3.05, 15.8], [5.36, 3.79, 17.71], [0.74, 2.31, 17.71], [2.31, 5.36, 17.71], [3.79, 0.74, 17.71], [3.05, 3.05, 19.62], [0.0, 0.0, 19.62], [2.24, 0.72, 21.59], [3.81, 5.41, 21.53], [5.4, 2.26, 21.59], [0.71, 3.83, 21.56], [6.02, 6.02, 23.52], [3.13, 3.14, 23.33], [1.17, 4.0, 25.33], [3.4, 0.93, 25.33], [5.79, 2.51, 45.3], [0.96, 2.48, 44.14], [4.52, 2.48, 44.14], [4.27, 0.95, 43.08], [4.26, 4.0, 43.08], [5.79, 0.94, 41.97], [5.79, 4.01, 41.98], [5.79, 2.48, 40.89], [2.74, 2.47, 40.89], [1.22, 2.48, 39.79], [4.27, 2.47, 39.79], [4.27, 0.95, 38.71], [4.27, 4.0, 38.71], [5.79, 0.95, 37.61], [5.79, 4.0, 37.61], [5.79, 2.47, 36.52], [2.74, 2.47, 36.52], [1.22, 2.47, 35.42], [4.27, 2.47, 35.42], [4.27, 0.95, 34.33], [4.27, 4.0, 34.33], [5.79, 0.95, 33.24], [5.79, 4.0, 33.24], [5.79, 2.47, 32.14], [2.74, 2.47, 32.14], [1.21, 2.47, 31.06], [4.27, 2.47, 31.06], [4.27, 0.95, 29.96], [4.29, 4.0, 29.96], [5.78, 0.95, 28.87], [5.79, 4.0, 28.84], [5.78, 2.43, 27.71], [2.75, 2.51, 27.81], [4.22, 5.34, 26.68], [4.22, 2.66, 26.66], [4.31, 4.02, 25.5], [2.74, 5.56, 45.3], [4.01, 5.53, 44.14], [1.47, 5.53, 44.14], [1.22, 4.0, 43.08], [1.21, 0.95, 43.08], [2.74, 3.99, 41.97], [2.74, 0.96, 41.98], [2.74, 5.53, 40.89], [5.79, 5.53, 40.89], [4.27, 5.53, 39.79], [1.22, 5.53, 39.79], [1.22, 4.0, 38.71], [1.22, 0.95, 38.71], [2.74, 4.0, 37.61], [2.74, 0.95, 37.61], [2.74, 5.53, 36.52], [5.79, 5.53, 36.52], [4.27, 5.53, 35.42], [1.22, 5.53, 35.42], [1.22, 4.0, 34.33], [1.22, 0.95, 34.33], [2.74, 4.0, 33.24], [2.74, 0.95, 33.24], [2.74, 5.53, 32.14], [5.79, 5.53, 32.14], [4.27, 5.52, 31.06], [1.21, 5.53, 31.06], [1.2, 4.0, 29.95], [1.21, 0.95, 29.95], [2.74, 4.0, 28.92], [2.76, 0.96, 28.89], [2.76, 5.5, 27.83], [5.79, 5.56, 27.72], [1.25, 2.37, 26.72], [1.28, 5.61, 26.74], [1.59, 0.93, 25.63]], "relaxed_positions_A": [[2.32, 0.74, 6.54], [3.79, 5.36, 6.54], [0.0, 6.1, 8.15], [3.06, 3.05, 8.16], [5.36, 3.8, 10.02], [0.74, 2.31, 10.01], [2.3, 5.36, 10.11], [3.8, 0.74, 10.11], [3.05, 3.05, 11.98], [0.0, 0.0, 11.98], [2.31, 0.74, 13.89], [3.79, 5.36, 13.89], [5.36, 2.31, 13.89], [0.74, 3.79, 13.89], [0.0, 0.0, 15.8], [3.05, 3.05, 15.8], [5.36, 3.79, 17.71], [0.74, 2.31, 17.71], [2.31, 5.36, 17.71], [3.79, 0.74, 17.71], [3.05, 3.05, 19.62], [0.0, 0.0, 19.62], [2.22, 0.71, 21.57], [3.8, 5.41, 21.48], [5.39, 2.25, 21.56], [0.69, 3.83, 21.52], [5.95, 5.96, 23.56], [3.11, 3.15, 23.35], [1.18, 4.01, 25.28], [3.41, 0.94, 25.29], [5.81, 2.52, 45.28], [0.98, 2.49, 44.12], [4.54, 2.49, 44.12], [4.29, 0.96, 43.06], [4.28, 4.01, 43.06], [5.81, 0.95, 41.96], [5.81, 4.02, 41.96], [5.81, 2.49, 40.88], [2.76, 2.49, 40.87], [1.23, 2.49, 39.77], [4.29, 2.49, 39.77], [4.28, 0.96, 38.69], [4.28, 4.01, 38.69], [5.81, 0.96, 37.59], [5.81, 4.01, 37.59], [5.81, 2.49, 36.5], [2.76, 2.49, 36.5], [1.23, 2.49, 35.41], [4.28, 2.49, 35.41], [4.28, 0.96, 34.31], [4.28, 4.01, 34.31], [5.81, 0.96, 33.22], [5.81, 4.01, 33.22], [5.81, 2.49, 32.12], [2.76, 2.49, 32.12], [1.23, 2.48, 31.03], [4.29, 2.49, 31.03], [4.29, 0.96, 29.94], [4.3, 4.01, 29.94], [5.8, 0.96, 28.83], [5.81, 4.01, 28.8], [5.79, 2.45, 27.69], [2.77, 2.52, 27.78], [4.23, 5.33, 26.63], [4.24, 2.7, 26.6], [4.31, 4.04, 25.46], [2.76, 5.57, 45.28], [4.03, 5.54, 44.12], [1.48, 5.54, 44.12], [1.24, 4.01, 43.06], [1.23, 0.96, 43.06], [2.76, 4.0, 41.96], [2.76, 0.97, 41.96], [2.76, 5.54, 40.88], [5.81, 5.54, 40.87], [4.28, 5.54, 39.77], [1.23, 5.54, 39.77], [1.23, 4.01, 38.69], [1.23, 0.96, 38.69], [2.76, 4.01, 37.59], [2.76, 0.96, 37.59], [2.76, 5.54, 36.5], [5.81, 5.54, 36.5], [4.28, 5.54, 35.41], [1.23, 5.54, 35.41], [1.23, 4.01, 34.31], [1.23, 0.96, 34.31], [2.76, 4.01, 33.22], [2.76, 0.96, 33.22], [2.76, 5.54, 32.12], [5.81, 5.54, 32.12], [4.29, 5.54, 31.03], [1.23, 5.54, 31.03], [1.22, 4.01, 29.93], [1.23, 0.96, 29.93], [2.76, 4.01, 28.88], [2.77, 0.97, 28.85], [2.78, 5.51, 27.8], [5.8, 5.57, 27.7], [1.26, 2.4, 26.68], [1.29, 5.61, 26.7], [1.58, 0.95, 25.6]], "largest_force_eV_per_A": 0.042}, "notes_on_the_results": {"warnings": ["SrS₂'s bare levels, and so the dipole, are those of its partly filled plane, and may be far from a real surface's. So may the line-up, where the crystals hardly bond.", "The slab of SiC carries a field, by which its levels are put 0.22 eV lower at the interface than in its middle. The values are less sure for that.", "Alone, the slab of SiC has states deep in its gap, as a face that isn't fully reconstructed does. Its bare levels, the dipole and the work may therefore be far from a real surface's, and so may the line-up where the crystals hardly bond.", "The joined cell has rearranged, moving an atom of S in SrS₂ by 1.8 Å, and another search could end elsewhere.", "The crystals have begun to react or mix, and the values include that. These atoms have lost at least half of their shortest bonds to their own crystal, and are bonded to the other: 1 S of SrS₂ (from S to Si) and 1 S of SrS₂ (from S to C)."]}, "run_times": ["structure search with the learned potential PET-MAD and D3 (102 atoms): 264 s on 16 vCPUs (AMD EPYC).", "r²SCAN+rVV10 potentials and edges of a bulk crystal in our DFT code, 2 runs (2 to 6 atoms): 5 to 6 s each on 16 vCPUs (AMD EPYC, Intel Xeon).", "HSE06 band edges of a bulk crystal in our DFT code, 2 runs (2 to 6 atoms): 8 to 10 s each on 16 vCPUs (AMD EPYC, Intel Xeon).", "r²SCAN+rVV10 relaxation of a slab in our DFT code, 5 runs (30 to 102 atoms): 64 to 524 s each on 16 vCPUs (AMD EPYC, Intel Xeon).", "r²SCAN+rVV10 single point of a slab in our DFT code, 5 runs (30 to 102 atoms): 22 to 143 s each on 16 vCPUs (Intel Xeon)."]}